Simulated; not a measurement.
{"series": "On chlorides, heavier halides and chlorinated surfaces, a metal atom takes 2 CNCH₃", "what_changes": "the surface", "about": "These values are gathered from the members' own records, and the series may have further members that aren't given here. A pair of members is compared in the methods that have both. The methods disagree on it if two put it in opposite orders, each by more than any stated margin, and it's otherwise too close to tell if one is within that margin. Signs are counted likewise. A percentage is null where the mean size is within the margin. Agreement between methods doesn't show that they're right.", "quantities": [{"quantity": "the energy to take up the last ligand, in eV"}, {"quantity": "the energy for the atom to leave with its ligands, in eV"}, {"quantity": "the energy of the whole removal from this site, in eV"}, {"quantity": "the energy of the whole removal from the bulk crystal, in eV", "methods_and_checks": ["A model of a step in thermal atomic layer etching. Materials and reagents are varied systematically, so this pair needn't be a known or workable etch. Each value is the energy of its equation's right side less the left, so a large positive one is a very unfavourable step. What isn't in square brackets is a gas. Each gas is the one written molecule, though some would condense or form dimers, as those of Al and Ga do strongly. Plane-wave PAW DFT, with no zero-point terms. Learned potentials proposed the structures, r²SCAN+rVV10 converged them, and any other method is a single point on those. RPBE has no dispersion term, so can put a state that dispersion binds, as it does a large adsorbed molecule, far too high. This sort of step hasn't been checked against measurements on surfaces. With two or more ligands on the atom, one search alone can miss a far lower form. "], "members": [{"member": "CuCl(110)", "note": "[Cu's share of the crystal] + 2 CNCH₃ → CuCl(CNCH₃)₂. It doesn't depend on the face. Its own record lists a doubt.", "r²SCAN+rVV10": -0.81, "HSE06-D3(BJ)": -0.29, "RPBE": -1.35, "ωB97M-V": -0.2}, {"member": "CuCl₂(001)", "note": "[Cu's share of the crystal] + 2 CNCH₃ → CuCl₂(CNCH₃)₂. It doesn't depend on the face. Its own record lists a doubt.", "r²SCAN+rVV10": -0.21, "HSE06-D3(BJ)": 0.07, "rev-vdW-DF2": -0.37, "RPBE": -0.94}, {"member": "MgCl₂(10-14)", "note": "[Mg's share of the crystal] + 2 CNCH₃ → MgCl₂(CNCH₃)₂. It doesn't depend on the face.", "r²SCAN+rVV10": 0.76, "HSE06-D3(BJ)": 0.88, "rev-vdW-DF2": 0.63, "RPBE": 0.02, "ωB97M-V": 0.9}, {"member": "MnCl₂(10-14)", "note": "[Mn's share of the crystal] + 2 CNCH₃ → MnCl₂(CNCH₃)₂. It doesn't depend on the face.", "r²SCAN+rVV10": 0.4, "HSE06-D3(BJ)": 0.68, "rev-vdW-DF2": 0.08, "RPBE": -0.53, "ωB97M-V": 0.81}, {"member": "NiCl₂(10-14)", "note": "[Ni's share of the crystal] + 2 CNCH₃ → NiCl₂(CNCH₃)₂. In r²SCAN+rVV10 another spin of NiCl₂(CNCH₃)₂ lies within 0.3 eV, which the other methods didn't calculate and may prefer. The Ni ion's spin changes, on which methods differ much. It doesn't depend on the face.", "r²SCAN+rVV10": -0.22, "HSE06-D3(BJ)": 0.17, "rev-vdW-DF2": -1.05, "RPBE": -1.49, "ωB97M-V": 0.49}]}]}